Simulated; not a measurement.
{"series": "Adsorption of ZnEt2 on monoclinic HfO₂(-111), beyond DFT", "what_changes": "how the surface is ended", "about": "These values are gathered from the members' own records, and the series may have further members that aren't given here. A pair of members is compared in the methods that have both. The methods disagree on it if two put it in opposite orders, each by more than any stated margin, and it's otherwise too close to tell if one is within that margin. Signs are counted likewise. A percentage is null where the mean size is within the margin. Agreement between methods doesn't show that they're right.", "quantities": [{"quantity": "adsorption energy, in eV", "methods_and_checks": ["Plane-wave PAW DFT, with one adsorbate in a periodic slab's cell. A learned potential proposed the poses, r²SCAN+rVV10 relaxed the best, and the other functionals took its lowest structure, which they relaxed again on metals and left as it was elsewhere, so another form may be lower in them. Each value is for the lowest structure found in which the adsorbate stays whole, counted from the clean slab and the free adsorbate, and is negative for binding. A member that reacted in every start, or in effect in its lowest structure, is missing. Reactions weren't searched for and no barrier was calculated, so a member with no remark on a lower product may be only metastable too. Members can also differ in their cell, as each one's coverage shows, and unlike surfaces in their slab's thickness and in how fully they're ended. The methods beyond DFT are single points on r²SCAN+rVV10's structures. The RPA takes the whole slab and PBEsol's orbitals, and rSE adds renormalised single excitations. A CCSD(T)-corrected value is RPA+rSE's on the slab, or failing that r²SCAN+rVV10's, plus CCSD(T)'s difference from it on a capped cluster."], "members": [{"member": "bare monoclinic HfO₂(-111)", "note": "0.8 per nm²; Zn bonded to the surface's O at 2.08 Å; in r²SCAN+rVV10 its class is unchecked against measurements; in RPA+rSE its class is unchecked against measurements", "RPA+rSE": -1.65, "RPA": -1.2, "r²SCAN+rVV10": -1.64, "rev-vdW-DF2": -1.08, "RPBE-D3": -0.93, "HSE06-D3": -1.67, "ωB97M-V": -1.65}, {"member": "fluorinated monoclinic HfO₂(-111), with 18.3 F per nm²", "note": "0.8 per nm²; H bonded to the surface's Hf at 2.31 Å, with 1 Hf–F bond of the slab opened; counted from a metastable form of the clean slab; in r²SCAN+rVV10 its class is unchecked against measurements; in RPA+rSE its class is unchecked against measurements", "RPA+rSE": -0.64, "RPA": -0.45, "r²SCAN+rVV10": -0.66, "rev-vdW-DF2": -0.43, "RPBE-D3": -0.47, "HSE06-D3": -0.73, "ωB97M-V": -0.63}, {"member": "hydroxylated monoclinic HfO₂(-111), with 2.3 terminal OH and 2.3 bridging OH per nm²", "note": "0.8 per nm²; C bonded to the surface's Hf at 2.61 Å; in r²SCAN+rVV10 its class is unchecked against measurements; in RPA+rSE its class is unchecked against measurements", "RPA+rSE": -1.6, "RPA": -1.25, "r²SCAN+rVV10": -1.6, "rev-vdW-DF2": -1.03, "RPBE-D3": -0.89, "HSE06-D3": -1.62, "ωB97M-V": -1.6}], "agreement": {"margin": 0.05, "all methods": {"on_each_member's_sign": {"agree": 3, "disagree": 0}, "on_each_pair's_order": {"agree": 2, "disagree": 0, "too_close_to_tell": 1}}, "RPA against RPA+rSE": {"on_each_member's_sign": {"agree": 3, "disagree": 0}, "on_each_pair's_order": {"agree": 2, "disagree": 0, "too_close_to_tell": 1}, "mean_difference": 0.33, "mean_absolute_difference_as_percent_of_the_mean_size": 25.4, "mean_absolute_difference_in_changes_between_members_as_percent_of_their_mean_size": 25.7}, "r²SCAN+rVV10 against RPA+rSE": {"on_each_member's_sign": {"agree": 3, "disagree": 0}, "on_each_pair's_order": {"agree": 2, "disagree": 0, "too_close_to_tell": 1}, "mean_difference": -0.00333, "mean_absolute_difference_as_percent_of_the_mean_size": 0.8, "mean_absolute_difference_in_changes_between_members_as_percent_of_their_mean_size": 3.0}, "rev-vdW-DF2 against RPA+rSE": {"on_each_member's_sign": {"agree": 3, "disagree": 0}, "on_each_pair's_order": {"agree": 2, "disagree": 0, "too_close_to_tell": 1}, "mean_difference": 0.45, "mean_absolute_difference_as_percent_of_the_mean_size": 34.7, "mean_absolute_difference_in_changes_between_members_as_percent_of_their_mean_size": 35.6}, "RPBE-D3 against RPA+rSE": {"on_each_member's_sign": {"agree": 3, "disagree": 0}, "on_each_pair's_order": {"agree": 2, "disagree": 0, "too_close_to_tell": 1}, "mean_difference": 0.533, "mean_absolute_difference_as_percent_of_the_mean_size": 41.1, "mean_absolute_difference_in_changes_between_members_as_percent_of_their_mean_size": 54.5}, "HSE06-D3 against RPA+rSE": {"on_each_member's_sign": {"agree": 3, "disagree": 0}, "on_each_pair's_order": {"agree": 2, "disagree": 0, "too_close_to_tell": 1}, "mean_difference": -0.0433, "mean_absolute_difference_as_percent_of_the_mean_size": 3.3, "mean_absolute_difference_in_changes_between_members_as_percent_of_their_mean_size": 6.9}, "ωB97M-V against RPA+rSE": {"on_each_member's_sign": {"agree": 3, "disagree": 0}, "on_each_pair's_order": {"agree": 2, "disagree": 0, "too_close_to_tell": 1}, "mean_difference": 0.00333, "mean_absolute_difference_as_percent_of_the_mean_size": 0.3, "mean_absolute_difference_in_changes_between_members_as_percent_of_their_mean_size": 1.0}}}]}